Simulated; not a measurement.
{"series": "The 180° wall on (21-30), an IDB* with a kink every 2½ cells, whose step moves those kinks, in bulk MgS that is strained across its polar axis", "what_changes": "the biaxial strain", "about": "These values are gathered from the members' own records, and the series may have further members that aren't given here. A pair of members is compared in the methods that have both. The methods disagree on it if two put it in opposite orders, each by more than any stated margin, and it's otherwise too close to tell if one is within that margin. Signs are counted likewise. A percentage is null where the mean size is within the margin. Agreement between methods doesn't show that they're right.", "quantities": [{"quantity": "the wall's energy, in mJ/m²", "methods_and_checks": ["Plane-wave PAW DFT at 0 K in the DFT code. r²SCAN+rVV10, r²SCAN and PBEsol each have their own structures, and the LDA and HSE06 are single points on the first's, scaled to their own lattices. No directly measured wall energy was found to check these against."], "members": [{"member": "−3%", "r²SCAN+rVV10": 133.1, "r²SCAN": 121.2, "PBEsol": 117.6, "LDA": 130.7, "HSE06": 111.4}, {"member": "0%", "r²SCAN+rVV10": 103.9, "r²SCAN": 94.8, "PBEsol": 92.2, "LDA": 102.8, "HSE06": 87.6}, {"member": "+3%", "r²SCAN+rVV10": 76.3, "r²SCAN": 70.6, "PBEsol": 67.4, "LDA": 74.7, "HSE06": 66.2}], "agreement": {"margin": 2.0, "all methods": {"on_each_member's_sign": {"agree": 3, "disagree": 0}, "on_each_pair's_order": {"agree": 3, "disagree": 0}}, "r²SCAN against r²SCAN+rVV10": {"on_each_member's_sign": {"agree": 3, "disagree": 0}, "on_each_pair's_order": {"agree": 3, "disagree": 0}, "mean_difference": -8.9, "mean_absolute_difference_as_percent_of_the_mean_size": 8.5, "mean_absolute_difference_in_changes_between_members_as_percent_of_their_mean_size": 10.9}, "PBEsol against r²SCAN+rVV10": {"on_each_member's_sign": {"agree": 3, "disagree": 0}, "on_each_pair's_order": {"agree": 3, "disagree": 0}, "mean_difference": -12.0, "mean_absolute_difference_as_percent_of_the_mean_size": 11.5, "mean_absolute_difference_in_changes_between_members_as_percent_of_their_mean_size": 11.6}, "LDA against r²SCAN+rVV10": {"on_each_member's_sign": {"agree": 3, "disagree": 0}, "on_each_pair's_order": {"agree": 3, "disagree": 0}, "mean_difference": -1.7, "mean_absolute_difference_as_percent_of_the_mean_size": 1.6, "mean_absolute_difference_in_changes_between_members_as_percent_of_their_mean_size": 2.3}, "HSE06 against r²SCAN+rVV10": {"on_each_member's_sign": {"agree": 3, "disagree": 0}, "on_each_pair's_order": {"agree": 3, "disagree": 0}, "mean_difference": -16.0, "mean_absolute_difference_as_percent_of_the_mean_size": 15.4, "mean_absolute_difference_in_changes_between_members_as_percent_of_their_mean_size": 20.4}}}, {"quantity": "the barrier to one step of the whole wall, in mJ/m²", "methods_and_checks": ["Plane-wave PAW DFT at 0 K in the DFT code. r²SCAN+rVV10, r²SCAN and PBEsol each have their own structures, and the LDA and HSE06 are single points on the first's, scaled to their own lattices. These barriers are for a periodic cell, and none has been checked against a measurement. In AlN eight defects' effects on one changed by 100% of their mean size, on average, in a cell of twice the area."], "members": [{"member": "−3%", "r²SCAN+rVV10": 96.0, "r²SCAN": 94.7, "PBEsol": 88.5, "LDA": 94.1, "HSE06": 92.3}, {"member": "0%", "r²SCAN+rVV10": 68.4, "r²SCAN": 68.3, "PBEsol": 61.9, "LDA": 65.6, "HSE06": 66.7}, {"member": "+3%", "r²SCAN+rVV10": 43.7, "r²SCAN": 45.1, "PBEsol": 36.3, "LDA": 37.6, "HSE06": 43.7}], "agreement": {"margin": 2.0, "all methods": {"on_each_member's_sign": {"agree": 3, "disagree": 0}, "on_each_pair's_order": {"agree": 3, "disagree": 0}}, "r²SCAN against r²SCAN+rVV10": {"on_each_member's_sign": {"agree": 3, "disagree": 0}, "on_each_pair's_order": {"agree": 3, "disagree": 0}, "mean_difference": 0.0, "mean_absolute_difference_as_percent_of_the_mean_size": 1.3, "mean_absolute_difference_in_changes_between_members_as_percent_of_their_mean_size": 5.2}, "PBEsol against r²SCAN+rVV10": {"on_each_member's_sign": {"agree": 3, "disagree": 0}, "on_each_pair's_order": {"agree": 3, "disagree": 0}, "mean_difference": -7.13, "mean_absolute_difference_as_percent_of_the_mean_size": 10.3, "mean_absolute_difference_in_changes_between_members_as_percent_of_their_mean_size": 1.9}, "LDA against r²SCAN+rVV10": {"on_each_member's_sign": {"agree": 3, "disagree": 0}, "on_each_pair's_order": {"agree": 3, "disagree": 0}, "mean_difference": -3.6, "mean_absolute_difference_as_percent_of_the_mean_size": 5.2, "mean_absolute_difference_in_changes_between_members_as_percent_of_their_mean_size": 8.0}, "HSE06 against r²SCAN+rVV10": {"on_each_member's_sign": {"agree": 3, "disagree": 0}, "on_each_pair's_order": {"agree": 3, "disagree": 0}, "mean_difference": -1.8, "mean_absolute_difference_as_percent_of_the_mean_size": 2.6, "mean_absolute_difference_in_changes_between_members_as_percent_of_their_mean_size": 7.1}}}]}